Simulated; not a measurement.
{"material": "R-3m Bi₂Te₂Se(0001) on Pmn2₁ Ag₃AsS₄(010)", "family": "junctions of semiconductors and insulators", "design": {"substrate": "Ag3AsS4", "film": "Bi2Te2Se", "fit": 1}, "method": "One abrupt interface between two stoichiometric slabs in vacuum, at 0 K, with the film strained to the substrate. Indices are on the axes of each space group's standard setting. Each crystal was relaxed beforehand in r²SCAN+rVV10 in VASP. The learned potential PET-MAD ranked its faces and endings, and with D3 chose the arrangement, and but for magnetic metals and some other magnets set the film's thinning and inner displacements and each slab's far face, which DFT holds as they are. r²SCAN+rVV10 in our DFT code (PAW, 480 eV, dipole correction) relaxed up to 6 Å on each side of the interface, and the same atoms of each slab alone, for up to three pairs of endings. The values are those of the pair with the highest work of separation less the cost of its two cuts, which is the potential's less what the bare slabs gain in DFT. Band edges are those of the unstrained bulk crystals in HSE06, plus any spin–orbit shift, lined up by the atoms' potentials in each slab's middle, and followed to the interface along any field there. The spin–orbit shifts of Bi₂Te₂Se are HSE06's own, on that build. They're how far the whole zone's edges move, against the mean potential, when the coupling is turned on. The spin–orbit shifts of Ag₃AsS₄ are from r²SCAN in VASP.", "check_against_measurements": {"summary": "The valence offsets were compared with published measurements on 103 pairs, whatever face was measured, and the conduction offsets on 40, many of them derived from measured gaps. They were 0.91 and 0.93 eV off (root mean square). Half of the valence offsets were within 0.38 eV, but 19 missed by over 1 eV, and the worst by 3.9 eV. Sorted afterwards, those with a face that is said to be made neutral by a partly filled plane, or with a warning of a field, did no better than predicting no change, and those with a gap of over 6 eV were about 1.2 eV off. The work and the dipole are unchecked. About a fifth of the library was added after this comparison: most of its magnets, ordered alloys and semimetals, every crystal of over 24 atoms, and those with Pr, Nd or a noble gas.", "properties": {"valence offset": {"bar": "missed, with a mean error in a change of 0.92 eV, against a bar of 0.35 and 1.76 for predicting no change", "least_change_taken_as_resolved": "0.95 eV"}, "conduction offset": {"bar": "missed, with a mean error in a change of 0.70 eV, against a bar of 0.35 and 1.42 for predicting no change", "least_change_taken_as_resolved": "0.95 eV"}}}, "known_limit": "Our DFT code often warns that a k-mesh, which is shifted off Γ, lacks the crystal's symmetry. For 107 bulk crystals with that warning, the HSE06 gaps were within 0.1 eV of VASP's. Its effect on the slabs is untested.", "warnings": ["Nothing tests how far the two crystals would react in time, or whether this interface could be grown. Other faces, endings or oxygen contents can give very different values."], "caution": "Some of these results are doubtful; see the notes after them.", "substrate": {"formula": "Ag3AsS4", "space_group": "Pmn2_1", "lattice_lengths_A": [7.725, 6.966, 6.558], "face": "(010)", "cells_in_the_ending": 1, "outer_planes_before_relaxing": "S₂, Ag₂ at 0.3 Å, AgAsS at 1.2 Å, S at 1.7 Å", "on_the_relaxed_bare_face": "each element's outermost atom lies at a depth of 0.0 Å for S, 0.9 Å for Ag and 1.1 Å for As", "hse06_gap_eV": 1.59, "r2scan_rvv10_gap_without_spin_orbit_coupling_eV": 0.87, "spin_orbit_coupling_included": true, "bare_ionisation_energy_eV": 6.25, "bare_electron_affinity_eV": 4.66}, "film": {"formula": "Bi2Te2Se", "space_group": "R-3m", "lattice_lengths_A": [4.306, 4.306, 30.945], "face": "(0001)", "cells_in_the_ending": 1, "outer_planes_before_relaxing": "Te, Bi at 1.8 Å", "on_the_relaxed_bare_face": "each element's outermost atom lies at a depth of 0.0 Å for Te, 1.7 Å for Bi and 3.5 Å for Se", "note": "The lattice lengths are the unstrained crystal's, and the bare levels the strained film's.", "hse06_gap_eV": 0.24, "r2scan_rvv10_gap_without_spin_orbit_coupling_eV": 0.54, "spin_orbit_coupling_included": true, "bare_ionisation_energy_eV": 5.48, "bare_electron_affinity_eV": 5.23}, "fit": "6 cells of Bi₂Te₂Se(0001) on 2 of Ag₃AsS₄(010), with [10-10] along [100], in 101.3 Å² and 218 atoms; the film is strained by +3.6% and +1.5% in the plane and −1.8% along its normal", "values": {"valence_offset_eV": 0.42, "conduction_offset_eV": -0.93, "work_of_separation_J_per_m2": 0.28, "shortest_distance_across_A": 3.17, "interface_dipole_eV": -0.35, "alignment": "straddling (type I), with the lower conduction edge in Bi₂Te₂Se and the higher valence edge in Bi₂Te₂Se"}, "standard_errors": {}, "definitions": {"valence_offset_eV": "The film's valence edge less the substrate's.", "conduction_offset_eV": "The film's conduction edge less the substrate's.", "work_of_separation_J_per_m2": "The energy to part the interface into two relaxed slabs, with the film still strained.", "shortest_distance_across_A": "The shortest distance between an atom of the substrate and one of the film.", "interface_dipole_eV": "How far joining raises the film's levels against the substrate's, from where a common vacuum level puts them."}, "search": ["the learned potential PET-MAD, with D3's dispersion, relaxed 32 placings, and has a work of separation of 0.29 J/m² for this one", "Ag₃AsS₄ ends, before relaxing and in one cell of its face, in S₂, Ag₂ at 0.3 Å, AgAsS at 1.2 Å, S at 1.7 Å", "Bi₂Te₂Se ends, before relaxing and in one cell of its face, in Te, Bi at 1.8 Å"], "other_endings": [], "bonding": "shortest distance across 3.17 Å (Te–Ag, the film's atom first); contacts within 1.17 times their covalent radii and 0.7 Å of both atoms' shortest: Te–Ag 1.0 per nm² at 3.17 Å", "structure": {"cell_A": [[0.0, 7.725, 0.0], [-13.116, 0.0, 0.0], [0.0, 0.0, 69.12]], "symbols": "S S Ag Ag As S Ag S S Ag S As Ag Ag S S S S Ag Ag As S Ag S S Ag S As Ag Ag S S S S Ag Ag As S Ag S S Ag S As Ag Ag S S S S Ag Ag As S Ag S S Ag S As Ag Ag S S S S Ag Ag As S Ag S S Ag S As Ag Ag S S S S Ag Ag As S Ag S S Ag S As Ag Ag S S S S Ag Ag As S Ag S S Ag S As Ag Ag S S S S Ag Ag As S Ag S S Ag S As Ag Ag S S Te Bi Se Bi Te Te Bi Se Bi Te Te Bi Se Bi Te Te Bi Se Bi Te Te Bi Se Bi Te Te Bi Se Bi Te Te Bi Se Bi Te Te Bi Se Bi Te Te Bi Se Bi Te Te Bi Se Bi Te Te Bi Se Bi Te Te Bi Se Bi Te Te Bi Se Bi Te Te Bi Se Bi Te Te Bi Se Bi Te Te Bi Se Bi Te Te Bi Se Bi Te Te Bi Se Bi Te", "substrate_atoms": 128, "positions_from_the_learned_potential_A": [[-0.45, 2.11, 6.68], [-0.45, 5.63, 6.69], [-2.66, 1.76, 7.64], [-2.66, 5.95, 7.65], [-6.34, 3.87, 7.8], [-4.15, 3.86, 7.74], [-0.17, 0.01, 8.1], [-4.08, 0.0, 8.61], [-0.66, 3.86, 9.84], [-3.27, 3.86, 10.15], [-0.9, 7.72, 10.54], [-3.09, 7.72, 10.58], [-6.22, 2.12, 11.34], [-6.22, 5.61, 11.34], [-3.77, 1.78, 11.65], [-3.77, 5.94, 11.65], [-0.49, 2.08, 13.77], [-0.49, 5.64, 13.77], [-2.94, 1.75, 14.08], [-2.94, 5.98, 14.08], [-6.37, 3.86, 14.88], [-4.19, 3.86, 14.88], [-0.02, 0.0, 15.14], [-4.0, 0.0, 15.52], [-0.73, 3.86, 16.87], [-3.3, 3.86, 17.25], [-0.91, 0.0, 17.51], [-3.09, 0.0, 17.51], [-6.22, 2.12, 18.31], [-6.22, 5.61, 18.31], [-3.77, 1.78, 18.61], [-3.77, 5.94, 18.61], [-0.49, 2.08, 20.74], [-0.49, 5.64, 20.74], [-2.94, 1.75, 21.05], [-2.94, 5.98, 21.05], [-6.37, 3.86, 21.84], [-4.19, 3.86, 21.85], [-0.02, 0.0, 22.1], [-4.0, 0.0, 22.49], [-0.73, 3.86, 23.84], [-3.3, 3.86, 24.22], [-0.91, 0.0, 24.47], [-3.09, 0.0, 24.48], [-6.22, 2.12, 25.27], [-6.22, 5.61, 25.27], [-3.77, 1.78, 25.58], [-3.77, 5.94, 25.58], [-0.49, 2.08, 27.71], [-0.49, 5.64, 27.71], [-2.94, 1.68, 28.03], [-2.94, 6.07, 28.03], [-6.35, 3.86, 28.79], [-4.17, 3.87, 28.78], [-0.1, 0.03, 29.14], [-4.03, 0.01, 29.52], [-0.79, 3.83, 30.78], [-3.45, 3.9, 31.21], [-0.86, 7.52, 31.54], [-3.06, 7.71, 31.51], [-5.93, 2.13, 31.9], [-6.04, 5.66, 31.86], [-3.63, 1.79, 32.65], [-3.76, 5.97, 32.66], [-7.01, 2.11, 6.68], [-7.01, 5.63, 6.69], [-9.21, 1.76, 7.64], [-9.22, 5.95, 7.65], [-12.9, 3.87, 7.8], [-10.71, 3.86, 7.74], [-6.73, 0.01, 8.1], [-10.64, 0.0, 8.61], [-7.22, 3.86, 9.84], [-9.83, 3.86, 10.15], [-7.46, 7.72, 10.54], [-9.65, 7.72, 10.58], [-12.78, 2.12, 11.34], [-12.78, 5.61, 11.34], [-10.33, 1.78, 11.65], [-10.33, 5.94, 11.65], [-7.05, 2.08, 13.77], [-7.05, 5.64, 13.77], [-9.5, 1.75, 14.08], [-9.5, 5.98, 14.08], [-12.93, 3.86, 14.88], [-10.74, 3.86, 14.88], [-6.58, 0.0, 15.14], [-10.56, 0.0, 15.52], [-7.28, 3.86, 16.87], [-9.86, 3.86, 17.25], [-7.47, 0.0, 17.51], [-9.65, 0.0, 17.51], [-12.78, 2.12, 18.31], [-12.78, 5.61, 18.31], [-10.33, 1.78, 18.61], [-10.33, 5.94, 18.61], [-7.05, 2.08, 20.74], [-7.05, 5.64, 20.74], [-9.5, 1.75, 21.05], [-9.5, 5.98, 21.05], [-12.93, 3.86, 21.84], [-10.74, 3.86, 21.85], [-6.58, 0.0, 22.1], [-10.56, 0.0, 22.49], [-7.28, 3.86, 23.84], [-9.86, 3.86, 24.22], [-7.47, 0.0, 24.47], [-9.65, 0.0, 24.48], [-12.78, 2.12, 25.27], [-12.78, 5.61, 25.27], [-10.33, 1.78, 25.58], [-10.33, 5.94, 25.58], [-7.05, 2.08, 27.71], [-7.05, 5.64, 27.71], [-9.5, 1.66, 28.02], [-9.5, 6.01, 28.03], [-12.93, 3.87, 28.8], [-10.75, 3.84, 28.74], [-6.66, 7.71, 29.14], [-10.59, 7.7, 29.48], [-7.32, 3.85, 30.78], [-9.95, 3.95, 31.12], [-7.45, 0.05, 31.54], [-9.66, 0.04, 31.48], [-12.68, 1.92, 31.79], [-12.6, 5.37, 32.28], [-10.33, 1.86, 32.5], [-10.23, 5.95, 32.6], [-8.31, 1.32, 62.44], [-10.5, 2.62, 60.75], [-8.32, 3.93, 58.94], [-12.69, 1.37, 57.16], [-10.51, 2.68, 55.45], [-8.32, 3.92, 52.35], [-12.69, 1.37, 50.64], [-10.51, 2.66, 48.83], [-8.32, 3.95, 47.03], [-10.51, 5.25, 45.32], [-10.51, 2.64, 42.22], [-8.32, 3.94, 40.51], [-8.37, 1.4, 38.72], [-10.49, 2.7, 36.91], [-8.29, 3.98, 35.19], [-12.69, 1.32, 62.44], [-1.76, 2.62, 60.75], [-12.69, 3.93, 58.94], [-3.95, 1.37, 57.16], [-1.77, 2.68, 55.45], [-12.69, 3.92, 52.35], [-3.95, 1.37, 50.64], [-1.76, 2.66, 48.83], [-12.69, 3.95, 47.03], [-1.77, 5.25, 45.32], [-1.77, 2.64, 42.22], [-12.69, 3.94, 40.51], [-12.69, 1.39, 38.72], [-1.76, 2.66, 36.9], [-12.7, 4.03, 35.13], [-10.5, 5.18, 62.44], [-12.69, 6.49, 60.75], [-10.5, 0.07, 58.94], [-1.77, 5.24, 57.16], [-12.69, 6.54, 55.45], [-10.51, 0.06, 52.35], [-1.76, 5.23, 50.64], [-12.69, 6.52, 48.83], [-10.51, 0.09, 47.03], [-12.69, 1.39, 45.32], [-12.69, 6.5, 42.22], [-10.51, 0.08, 40.51], [-10.49, 5.26, 38.78], [-12.7, 6.53, 36.97], [-10.52, 0.13, 35.36], [-3.94, 1.32, 62.44], [-6.13, 2.62, 60.75], [-3.95, 3.93, 58.94], [-8.32, 1.37, 57.16], [-6.14, 2.68, 55.45], [-3.95, 3.92, 52.35], [-8.32, 1.37, 50.64], [-6.14, 2.66, 48.83], [-3.95, 3.95, 47.03], [-6.14, 5.25, 45.32], [-6.14, 2.64, 42.22], [-3.95, 3.94, 40.51], [-3.91, 1.4, 38.71], [-6.17, 2.65, 36.93], [-3.99, 3.97, 35.28], [-1.76, 5.18, 62.44], [-3.95, 6.49, 60.75], [-1.76, 0.07, 58.94], [-6.14, 5.24, 57.16], [-3.95, 6.54, 55.45], [-1.77, 0.06, 52.35], [-6.14, 5.23, 50.64], [-3.95, 6.52, 48.83], [-1.77, 0.09, 47.03], [-3.95, 1.39, 45.32], [-3.95, 6.5, 42.22], [-1.76, 0.08, 40.51], [-1.78, 5.24, 38.75], [-3.94, 6.56, 36.94], [-1.72, 0.11, 35.25], [-6.13, 5.18, 62.44], [-8.32, 6.49, 60.75], [-6.13, 0.07, 58.94], [-10.51, 5.24, 57.16], [-8.32, 6.54, 55.45], [-6.14, 0.06, 52.35], [-10.51, 5.23, 50.64], [-8.32, 6.52, 48.83], [-6.14, 0.09, 47.03], [-8.32, 1.39, 45.32], [-8.32, 6.5, 42.22], [-6.14, 0.08, 40.51], [-6.12, 5.24, 38.74], [-8.31, 6.51, 36.94], [-6.14, 0.12, 35.23]], "relaxed_positions_A": [[-0.45, 2.11, 6.68], [-0.45, 5.63, 6.69], [-2.66, 1.76, 7.64], [-2.66, 5.95, 7.65], [-6.34, 3.87, 7.8], [-4.15, 3.86, 7.74], [-0.17, 0.01, 8.1], [-4.08, 0.0, 8.61], [-0.66, 3.86, 9.84], [-3.27, 3.86, 10.15], [-0.9, 7.72, 10.54], [-3.09, 7.72, 10.58], [-6.22, 2.12, 11.34], [-6.22, 5.61, 11.34], [-3.77, 1.78, 11.65], [-3.77, 5.94, 11.65], [-0.49, 2.08, 13.77], [-0.49, 5.64, 13.77], [-2.94, 1.75, 14.08], [-2.94, 5.98, 14.08], [-6.37, 3.86, 14.88], [-4.19, 3.86, 14.88], [-0.02, 0.0, 15.14], [-4.0, 0.0, 15.52], [-0.73, 3.86, 16.87], [-3.3, 3.86, 17.25], [-0.91, 0.0, 17.51], [-3.09, 0.0, 17.51], [-6.22, 2.12, 18.31], [-6.22, 5.61, 18.31], [-3.77, 1.78, 18.61], [-3.77, 5.94, 18.61], [-0.49, 2.08, 20.74], [-0.49, 5.64, 20.74], [-2.94, 1.75, 21.05], [-2.94, 5.98, 21.05], [-6.37, 3.86, 21.84], [-4.19, 3.86, 21.85], [-0.02, 0.0, 22.1], [-4.0, 0.0, 22.49], [-0.73, 3.86, 23.84], [-3.3, 3.86, 24.22], [-0.91, 0.0, 24.47], [-3.09, 0.0, 24.48], [-6.22, 2.12, 25.27], [-6.22, 5.61, 25.27], [-3.77, 1.78, 25.58], [-3.77, 5.94, 25.58], [-0.49, 2.08, 27.71], [-0.49, 5.64, 27.71], [-2.94, 1.7, 28.02], [-2.94, 6.04, 28.03], [-6.36, 3.86, 28.79], [-4.18, 3.87, 28.78], [-0.09, 0.02, 29.11], [-4.01, 0.02, 29.5], [-0.79, 3.84, 30.78], [-3.44, 3.89, 31.21], [-0.87, 7.51, 31.5], [-3.07, 7.71, 31.5], [-5.92, 2.11, 31.88], [-6.05, 5.71, 31.84], [-3.62, 1.79, 32.63], [-3.75, 5.96, 32.63], [-7.01, 2.11, 6.68], [-7.01, 5.63, 6.69], [-9.21, 1.76, 7.64], [-9.22, 5.95, 7.65], [-12.9, 3.87, 7.8], [-10.71, 3.86, 7.74], [-6.73, 0.01, 8.1], [-10.64, 0.0, 8.61], [-7.22, 3.86, 9.84], [-9.83, 3.86, 10.15], [-7.46, 7.72, 10.54], [-9.65, 7.72, 10.58], [-12.78, 2.12, 11.34], [-12.78, 5.61, 11.34], [-10.33, 1.78, 11.65], [-10.33, 5.94, 11.65], [-7.05, 2.08, 13.77], [-7.05, 5.64, 13.77], [-9.5, 1.75, 14.08], [-9.5, 5.98, 14.08], [-12.93, 3.86, 14.88], [-10.74, 3.86, 14.88], [-6.58, 0.0, 15.14], [-10.56, 0.0, 15.52], [-7.28, 3.86, 16.87], [-9.86, 3.86, 17.25], [-7.47, 0.0, 17.51], [-9.65, 0.0, 17.51], [-12.78, 2.12, 18.31], [-12.78, 5.61, 18.31], [-10.33, 1.78, 18.61], [-10.33, 5.94, 18.61], [-7.05, 2.08, 20.74], [-7.05, 5.64, 20.74], [-9.5, 1.75, 21.05], [-9.5, 5.98, 21.05], [-12.93, 3.86, 21.84], [-10.74, 3.86, 21.85], [-6.58, 0.0, 22.1], [-10.56, 0.0, 22.49], [-7.28, 3.86, 23.84], [-9.86, 3.86, 24.22], [-7.47, 0.0, 24.47], [-9.65, 0.0, 24.48], [-12.78, 2.12, 25.27], [-12.78, 5.61, 25.27], [-10.33, 1.78, 25.58], [-10.33, 5.94, 25.58], [-7.05, 2.08, 27.71], [-7.05, 5.64, 27.71], [-9.5, 1.67, 28.02], [-9.5, 5.99, 28.02], [-12.94, 3.87, 28.8], [-10.75, 3.84, 28.72], [-6.63, 7.72, 29.12], [-10.59, 7.69, 29.46], [-7.31, 3.85, 30.78], [-9.94, 3.95, 31.1], [-7.46, 0.07, 31.51], [-9.67, 0.03, 31.46], [-12.68, 1.89, 31.78], [-12.58, 5.37, 32.27], [-10.33, 1.87, 32.46], [-10.21, 5.94, 32.58], [-8.32, 1.33, 62.49], [-10.51, 2.63, 60.79], [-8.32, 3.94, 58.98], [-12.7, 1.38, 57.2], [-10.51, 2.69, 55.49], [-8.33, 3.93, 52.39], [-12.7, 1.38, 50.69], [-10.51, 2.67, 48.88], [-8.33, 3.96, 47.07], [-10.51, 5.26, 45.36], [-10.51, 2.65, 42.26], [-8.33, 3.95, 40.56], [-8.37, 1.41, 38.74], [-10.5, 2.7, 36.93], [-8.29, 3.98, 35.21], [-12.69, 1.33, 62.49], [-1.76, 2.63, 60.79], [-12.69, 3.94, 58.98], [-3.95, 1.38, 57.2], [-1.77, 2.69, 55.49], [-12.7, 3.93, 52.39], [-3.95, 1.38, 50.69], [-1.77, 2.67, 48.88], [-12.7, 3.96, 47.07], [-1.77, 5.26, 45.36], [-1.77, 2.65, 42.26], [-12.7, 3.95, 40.56], [-12.7, 1.4, 38.74], [-1.77, 2.67, 36.93], [-12.71, 4.03, 35.14], [-10.5, 5.19, 62.49], [-12.69, 6.49, 60.79], [-10.51, 0.08, 58.98], [-1.77, 5.25, 57.2], [-12.7, 6.55, 55.49], [-10.51, 0.07, 52.39], [-1.77, 5.24, 50.69], [-12.7, 6.53, 48.88], [-10.51, 0.1, 47.07], [-12.7, 1.4, 45.36], [-12.7, 6.51, 42.26], [-10.51, 0.09, 40.56], [-10.5, 5.25, 38.78], [-12.71, 6.54, 37.0], [-10.53, 0.12, 35.37], [-3.95, 1.33, 62.49], [-6.14, 2.63, 60.79], [-3.95, 3.94, 58.98], [-8.33, 1.38, 57.2], [-6.14, 2.69, 55.49], [-3.95, 3.93, 52.39], [-8.33, 1.38, 50.69], [-6.14, 2.67, 48.88], [-3.95, 3.96, 47.07], [-6.14, 5.26, 45.36], [-6.14, 2.65, 42.26], [-3.95, 3.95, 40.56], [-3.92, 1.4, 38.73], [-6.17, 2.66, 36.96], [-4.0, 3.96, 35.29], [-1.76, 5.19, 62.49], [-3.95, 6.49, 60.79], [-1.76, 0.08, 58.98], [-6.14, 5.25, 57.2], [-3.95, 6.55, 55.49], [-1.77, 0.07, 52.39], [-6.14, 5.24, 50.69], [-3.95, 6.53, 48.88], [-1.77, 0.1, 47.07], [-3.95, 1.4, 45.36], [-3.95, 6.51, 42.26], [-1.77, 0.09, 40.56], [-1.8, 5.23, 38.76], [-3.96, 6.55, 36.95], [-1.72, 0.1, 35.28], [-6.13, 5.19, 62.49], [-8.32, 6.49, 60.79], [-6.14, 0.08, 58.98], [-10.51, 5.25, 57.2], [-8.33, 6.55, 55.49], [-6.14, 0.07, 52.39], [-10.51, 5.24, 50.69], [-8.33, 6.53, 48.88], [-6.14, 0.1, 47.07], [-8.33, 1.4, 45.36], [-8.33, 6.51, 42.26], [-6.14, 0.09, 40.56], [-6.12, 5.24, 38.76], [-8.31, 6.52, 36.97], [-6.16, 0.12, 35.24]], "largest_force_eV_per_A": 0.033}, "notes_on_the_results": {"warnings": ["Spin–orbit coupling may close or invert Bi₂Te₂Se's gap, so its edges may be out by a few tenths of an eV.", "The comparison with measurements had no search of the whole zone, and took every spin–orbit shift from r²SCAN, so it doesn't test how the edges of Bi₂Te₂Se are found here."]}, "run_times": ["structure search with the learned potential PET-MAD and D3 (218 atoms): 312 s on 16 vCPUs (AMD EPYC).", "r²SCAN+rVV10 potentials and edges of a bulk crystal in our DFT code, 2 runs (5 to 16 atoms): 8 to 13 s each on 16 vCPUs (AMD EPYC).", "HSE06 band edges of a bulk crystal in our DFT code, 2 runs (5 to 16 atoms): 10 to 12 s each on 16 vCPUs (AMD EPYC, Intel Xeon).", "r²SCAN+rVV10 relaxation of a slab in our DFT code, 3 runs (90 to 218 atoms): 92 to 649 s each on 16 vCPUs (AMD EPYC, Intel Xeon).", "r²SCAN+rVV10 single point of a slab in our DFT code (218 atoms): 269 s on 60 vCPUs (Intel Xeon).", "r²SCAN+rVV10 single point of a slab in our DFT code, 2 runs (90 to 128 atoms): 86 to 114 s each on 16 vCPUs (AMD EPYC, Intel Xeon).", "HSE06 band edges of Ag₃AsS₄, at listed points and over the zone, in our DFT code (16 atoms): 17 s on 16 vCPUs (Intel Xeon).", "HSE06 band edges of Bi₂Te₂Se, at listed points and over the zone, in our DFT code (5 atoms): 17 s on 16 vCPUs (Intel Xeon).", "HSE06 band edges of Bi₂Te₂Se over the zone, without and with spin–orbit coupling, each started from r²SCAN, in our DFT code (5 atoms): 172 s on 16 vCPUs (Intel Xeon)."]}